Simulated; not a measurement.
{"material": "F-43m CdTe(100) on Pa-3 RuTe₂(100)", "family": "junctions of semiconductors and insulators", "design": {"substrate": "RuTe2", "film": "CdTe", "fit": 1}, "method": "One abrupt interface between two stoichiometric slabs in vacuum, at 0 K, with the film strained to the substrate. Each crystal was relaxed beforehand in r²SCAN+rVV10 in VASP. The learned potential PET-MAD ranked its faces and endings, and with D3 chose the arrangement, and but for a ferromagnet set the film's thinning and inner displacements and each slab's far face, which DFT holds as they are. r²SCAN+rVV10 in our DFT code (PAW, 480 eV, dipole correction) relaxed up to 6 Å on each side of the interface, and the same atoms of each slab alone, for up to three pairs of endings. The values are those of the pair with the highest work of separation less what its two cuts cost in the potential. Band edges are those of the unstrained bulk crystals in HSE06, plus any spin–orbit shift from r²SCAN in VASP, lined up by the atoms' potentials in each slab's middle, and followed to the interface along any field there.", "check_against_measurements": {"summary": "The valence offsets were compared with published measurements on 103 pairs, whatever face was measured, and the conduction offsets on 40, many of them derived from measured gaps. They were 0.91 and 0.93 eV off (root mean square). Half of the valence offsets were within 0.38 eV, but 19 missed by over 1 eV, and the worst by 3.9 eV. Sorted afterwards, those with a face that is said to be made neutral by a partly filled plane, or with a warning of a field, did no better than predicting no change, and those with a gap of over 6 eV were about 1.2 eV off. The work and the dipole are unchecked. About a fifth of the library was added after this comparison: most of its magnets, ordered alloys and semimetals, every crystal of over 24 atoms, and those with Pr, Nd or a noble gas.", "properties": {"valence offset": {"bar": "missed, with a mean error in a change of 0.92 eV, against a bar of 0.35 and 1.76 for predicting no change", "least_change_taken_as_resolved": "0.95 eV"}, "conduction offset": {"bar": "missed, with a mean error in a change of 0.70 eV, against a bar of 0.35 and 1.42 for predicting no change", "least_change_taken_as_resolved": "0.95 eV"}}}, "known_limit": "Where a line on other endings gives only their values, their warnings weren't printed. Such an ending may have a field, charge in its bands, next to no gap or rearranged atoms, as about half of those in a test of junctions did. Our DFT code often warns that a k-mesh, which is shifted off Γ, lacks the crystal's symmetry. For 107 bulk crystals with that warning, the HSE06 gaps were within 0.1 eV of VASP's. Its effect on the slabs is untested.", "warnings": ["CdTe's bare levels, and so the dipole, are those of its partly filled plane, and may be far from a real surface's.", "Nothing tests whether the two crystals would react, or whether this interface could be grown. Other faces, endings or oxygen contents can give very different values."], "caution": "Some of these results are doubtful; see the notes after them.", "substrate": {"formula": "RuTe2", "space_group": "Pa-3", "lattice_lengths_A": [6.417, 6.417, 6.417], "face": "(100)", "cells_in_the_ending": 1, "outer_planes_before_relaxing": "Te₂, Ru₂ at 0.8 Å, Te₂ at 1.6 Å", "hse06_gap_eV": 0.7, "spin_orbit_coupling_included": true, "bare_ionisation_energy_eV": 5.64, "bare_electron_affinity_eV": 4.94}, "film": {"formula": "CdTe", "space_group": "F-43m", "lattice_lengths_A": [6.527, 6.527, 6.527], "face": "(100)", "cells_in_the_ending": 2, "outer_planes_before_relaxing": "Cd, Te₂ at 1.6 Å", "hse06_gap_eV": 1.29, "spin_orbit_coupling_included": true, "bare_ionisation_energy_eV": 5.24, "bare_electron_affinity_eV": 3.95}, "fit": "2 cells of CdTe(100) on 1 of RuTe₂(100), with [001] along [010], in 41.2 Å² and 70 atoms; the film is strained by −1.7% and −1.7% in the plane and +2.5% along its normal", "values": {"valence_offset_eV": 0.18, "conduction_offset_eV": 0.77, "work_of_separation_J_per_m2": 0.76, "shortest_distance_across_A": 2.84, "interface_dipole_eV": -0.22, "alignment": "staggered (type II), with the lower conduction edge in RuTe₂ and the higher valence edge in CdTe"}, "standard_errors": {}, "definitions": {"valence_offset_eV": "The film's valence edge less the substrate's.", "conduction_offset_eV": "The film's conduction edge less the substrate's.", "work_of_separation_J_per_m2": "The energy to part the interface into two relaxed slabs, with the film still strained.", "shortest_distance_across_A": "The shortest distance between an atom of the substrate and one of the film.", "interface_dipole_eV": "How far joining raises the film's levels against the substrate's, from where a common vacuum level puts them."}, "search": ["the learned potential PET-MAD, with D3's dispersion, relaxed 32 placings of 2 pairs of endings, and has a work of separation of 0.69 J/m² for this one", "RuTe₂ ends, before relaxing and in one cell of its face, in Te₂, Ru₂ at 0.8 Å, Te₂ at 1.6 Å", "CdTe(100) is made neutral by a partly filled outer plane, and ends, before relaxing and in 2 cells of its face, in Cd, Te₂ at 1.6 Å"], "other_endings": ["in the same DFT with CdTe ending in Te, Cd₂ at 1.6 Å, which ranks 0.23 J/m² behind: valence offset +0.52 eV, conduction offset +1.11 eV, dipole +1.12 eV and work of separation 0.77 J/m²"], "bonding": "shortest distance across 2.84 Å (Te–Ru, the film's atom first); contacts within 1.17 times their covalent radii and 0.7 Å of both atoms' shortest: Te–Ru 4.9 per nm² at 2.84–3.21 Å, Cd–Te 4.9 per nm² at 2.89–3.16 Å, Cd–Ru 2.4 per nm² at 2.93 Å, Te–Te 2.4 per nm² at 3.13 Å", "structure": {"cell_A": [[6.417, 0.0, 0.0], [0.0, 6.417, 0.0], [0.0, 0.0, 57.6]], "symbols": "Te Te Ru Ru Te Te Te Te Ru Ru Te Te Te Te Ru Ru Te Te Te Te Ru Ru Te Te Te Te Ru Ru Te Te Te Te Ru Ru Te Te Te Te Ru Ru Te Te Cd Te Te Cd Cd Te Te Cd Cd Te Te Cd Cd Te Te Cd Cd Te Te Cd Cd Te Te Cd Cd Te Te Cd", "substrate_atoms": 42, "positions_from_the_learned_potential_A": [[4.05, 5.57, 7.27], [5.56, 2.36, 7.27], [6.34, 0.07, 8.24], [3.27, 3.27, 8.24], [2.39, 0.84, 8.82], [0.81, 4.05, 8.82], [4.04, 4.05, 10.51], [5.58, 0.84, 10.51], [6.41, 3.21, 11.29], [3.21, 6.41, 11.29], [2.39, 2.39, 12.11], [0.81, 5.6, 12.11], [4.02, 5.6, 13.69], [5.6, 2.39, 13.69], [0.0, 0.0, 14.5], [3.21, 3.21, 14.5], [2.39, 0.81, 15.32], [0.81, 4.02, 15.32], [4.02, 4.02, 16.9], [5.6, 0.81, 16.9], [0.0, 3.21, 17.71], [3.21, 0.0, 17.71], [2.39, 2.39, 18.53], [0.81, 5.6, 18.53], [4.02, 5.6, 20.11], [5.6, 2.39, 20.11], [0.0, 0.0, 20.92], [3.21, 3.21, 20.92], [2.39, 0.81, 21.73], [0.81, 4.02, 21.73], [4.02, 4.04, 23.32], [5.6, 0.82, 23.3], [6.41, 3.22, 24.11], [3.2, 0.01, 24.14], [2.39, 2.4, 24.95], [0.81, 5.62, 24.93], [4.01, 5.58, 26.58], [5.55, 2.33, 26.46], [0.04, 6.37, 27.3], [3.13, 3.16, 27.33], [2.4, 0.8, 28.14], [0.73, 4.01, 28.02], [1.48, 2.11, 50.33], [3.34, 3.96, 50.28], [6.04, 0.25, 50.28], [1.48, 5.31, 48.57], [4.69, 2.1, 48.57], [3.08, 0.5, 46.88], [6.3, 3.69, 46.88], [1.49, 2.1, 45.21], [4.7, 5.31, 45.21], [3.09, 3.71, 43.54], [6.3, 0.5, 43.54], [1.49, 5.31, 41.87], [4.7, 2.1, 41.87], [3.09, 0.5, 40.19], [6.3, 3.71, 40.19], [1.49, 2.1, 38.52], [4.7, 5.31, 38.52], [3.09, 3.71, 36.85], [6.3, 0.5, 36.85], [1.49, 5.31, 35.17], [4.7, 2.1, 35.17], [3.06, 0.54, 33.52], [0.0, 3.58, 33.48], [1.58, 1.96, 31.6], [4.75, 5.29, 32.09], [2.86, 4.13, 30.3], [6.12, 0.37, 30.13], [5.06, 2.77, 29.54]], "relaxed_positions_A": [[4.05, 5.57, 7.27], [5.56, 2.36, 7.27], [6.34, 0.07, 8.24], [3.27, 3.27, 8.24], [2.39, 0.84, 8.82], [0.81, 4.05, 8.82], [4.04, 4.05, 10.51], [5.58, 0.84, 10.51], [6.41, 3.21, 11.29], [3.21, 6.41, 11.29], [2.39, 2.39, 12.11], [0.81, 5.6, 12.11], [4.02, 5.6, 13.69], [5.6, 2.39, 13.69], [0.0, 0.0, 14.5], [3.21, 3.21, 14.5], [2.39, 0.81, 15.32], [0.81, 4.02, 15.32], [4.02, 4.02, 16.9], [5.6, 0.81, 16.9], [0.0, 3.21, 17.71], [3.21, 0.0, 17.71], [2.39, 2.39, 18.53], [0.81, 5.6, 18.53], [4.02, 5.6, 20.11], [5.6, 2.39, 20.11], [0.0, 0.0, 20.92], [3.21, 3.21, 20.92], [2.39, 0.81, 21.73], [0.81, 4.02, 21.73], [4.02, 4.03, 23.32], [5.6, 0.82, 23.3], [6.41, 3.21, 24.11], [3.21, 0.0, 24.14], [2.39, 2.39, 24.95], [0.81, 5.62, 24.94], [4.01, 5.59, 26.59], [5.55, 2.34, 26.47], [0.04, 6.37, 27.32], [3.13, 3.17, 27.32], [2.39, 0.83, 28.16], [0.74, 4.02, 28.03], [1.49, 2.09, 50.32], [3.35, 3.94, 50.27], [6.06, 0.23, 50.27], [1.5, 5.29, 48.55], [4.7, 2.09, 48.55], [3.1, 0.48, 46.87], [6.32, 3.68, 46.87], [1.51, 2.09, 45.2], [4.71, 5.29, 45.2], [3.11, 3.69, 43.53], [6.32, 0.48, 43.53], [1.51, 5.29, 41.85], [4.71, 2.09, 41.85], [3.11, 0.48, 40.18], [6.32, 3.69, 40.18], [1.51, 2.09, 38.51], [4.71, 5.29, 38.51], [3.11, 3.69, 36.83], [6.32, 0.48, 36.83], [1.51, 5.29, 35.16], [4.71, 2.09, 35.16], [3.07, 0.52, 33.51], [0.05, 3.52, 33.48], [1.59, 1.86, 31.51], [4.78, 5.23, 32.13], [2.82, 4.15, 30.37], [6.02, 0.38, 30.09], [5.0, 2.81, 29.55]], "largest_force_eV_per_A": 0.025}, "notes_on_the_results": {"warnings": ["The interface has rearranged, moving an atom of Cd in CdTe by 1.3 Å. The work includes that, and another search could end elsewhere."]}, "run_times": ["structure search with the learned potential PET-MAD and D3 (70 atoms): 137 s on 16 vCPUs (AMD EPYC).", "r²SCAN+rVV10 potentials and edges of a bulk crystal in our DFT code, 2 runs (2 to 12 atoms): 4 to 9 s each on 16 vCPUs (AMD EPYC).", "HSE06 band edges of a bulk crystal in our DFT code, 2 runs (2 to 12 atoms): 9 to 16 s each on 16 vCPUs (AMD EPYC, Intel Xeon).", "r²SCAN+rVV10 relaxation of a slab in our DFT code, 5 runs (28 to 70 atoms): 49 to 454 s each on 16 vCPUs (AMD EPYC, Intel Xeon).", "r²SCAN+rVV10 single point of a slab in our DFT code, 5 runs (28 to 70 atoms): 38 to 131 s each on 16 vCPUs (AMD EPYC, Intel Xeon)."]}